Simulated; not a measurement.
{"series": "Ru clusters on Mo(110), with half a layer of O in threefold hollows (2×1)", "what_changes": "the number of atoms", "about": "These values are gathered from the members' own records, and the series may have further members that aren't given here. A pair of members is compared in the methods that have both. The methods disagree on it if two put it in opposite orders, each by more than any stated margin, and it's otherwise too close to tell if one is within that margin. Signs are counted likewise. A percentage is null where the mean size is within the margin. Agreement between methods doesn't show that they're right.", "quantities": [{"quantity": "energy per atom over the bulk metal, in eV", "methods_and_checks": ["Slab DFT in our DFT code, on the lowest flat and heaped clusters that a search with learned potentials and DFT found. Each semilocal method relaxed those, and any hybrid's or VASP's values are single points. A positive binding is a gain. One that breaks or much stretches a bond of the slab counts as reacted, and is used only where no other was found, or where most clusters react. A cluster is heaped if an atom sits on top of others, or stands over 1.2 Å above one and clearly further from the slab, so an upright one counts. Any other is called flat, and can be tilted, puckered or even three-dimensional. Either may be a saddle. This method missed our own marks against measurements. In r²SCAN+rVV10, dimers' binding on metals had a median error of 47% (0.09 eV; always guessing the measured median gives 34%), too strong in 6 of 14, with the right sign in 10 of 11 changes over 0.1 eV. Lone atoms' binding, nearly all on metals, had a median error of 26% (0.53 eV; always guessing the measured median gives 15%), too strong in 21 of 26, with the right sign in 48 of 62 changes over 0.1 eV. Whether the flat cluster of six is the lower gave the observed wetting in 50 of 59 pairs, and wrongly said 'wets' in 9 and 'does not wet' in 0, while guessing that metals alone are wetted gets 50. No nitride, silica or passivated face was among these. The search can miss a form's lowest cluster, and the slab, its mesh or a sheet's cell can be too small. A search of twice the effort from another seed, on 25 random pairs whose surface mostly stays intact, ended over 0.1 eV lower for 8 of 129 structures and as much higher for 1 (by at most 1.2 eV, or 11% of that one's binding against free atoms). It found 6 forms that the first hadn't, and missed 3. With a denser mesh (and a metal one layer thicker) or a wider sheet, the binding per atom of 12 clusters of four against free atoms moved by at most 0.09 eV (2%). Heaped less flat moved by at most 0.11 eV (10% of its mean size), but for one case whose new search missed the lowest heap, by 2.0 eV."], "members": [{"member": "2 atoms", "note": "In RPBE its lone adatom is another, from a wider search. The surface reacts, and a lower structure may well have been missed.", "r²SCAN+rVV10": 1.35, "RPBE": 1.19, "PBEsol": 1.36}, {"member": "3 atoms", "note": "In RPBE its lone adatom is another, from a wider search. The surface reacts, and a lower structure may well have been missed.", "r²SCAN+rVV10": 1.27, "RPBE": 1.13, "PBEsol": 1.28}], "agreement": {"margin": 0.04, "all methods": {"on_each_member's_sign": {"agree": 2, "disagree": 0}, "on_each_pair's_order": {"agree": 1, "disagree": 0}}, "RPBE against r²SCAN+rVV10": {"on_each_member's_sign": {"agree": 2, "disagree": 0}, "on_each_pair's_order": {"agree": 1, "disagree": 0}, "mean_difference": -0.15, "mean_absolute_difference_as_percent_of_the_mean_size": 11.5, "mean_absolute_difference_in_changes_between_members_as_percent_of_their_mean_size": 25.0}, "PBEsol against r²SCAN+rVV10": {"on_each_member's_sign": {"agree": 2, "disagree": 0}, "on_each_pair's_order": {"agree": 1, "disagree": 0}, "mean_difference": 0.01, "mean_absolute_difference_as_percent_of_the_mean_size": 0.8, "mean_absolute_difference_in_changes_between_members_as_percent_of_their_mean_size": 0.0}}}]}